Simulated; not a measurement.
{"series": "Ordered monolayers: R–PO(OH)₂ → RPO₃* + H₂; bare Al(111); 4.15 molecules per nm²", "what_changes": "the tail", "about": "These values are gathered from the members' own records, and the series may have further members that aren't given here. A pair of members is compared in the methods that have both. The methods disagree on it if two put it in opposite orders, each by more than any stated margin, and it's otherwise too close to tell if one is within that margin. Signs are counted likewise. A percentage is null where the mean size is within the margin. Agreement between methods doesn't show that they're right.", "quantities": [{"quantity": "the energy of the equation, per molecule, in eV", "methods_and_checks": ["Plane-wave PAW DFT in VASP 6.6.1, at 0 K with no vibrations. rev-vdW-DF2 relaxed the structures, and r²SCAN+rVV10, optB88-vdW and BEEF-vdW are single points on those. This slab is thin: in single points with six more planes, three layers bound 0.05 to 0.14 eV (3 to 4%) more weakly, and their changes of work function were up to 0.1 eV (8%) more negative. These calculations missed our marks against measured monolayers, as their changes of work function are off by 69 to 87%, mostly too negative, and their energies are unchecked. A second, harder search of 55 random layers found a packing over 0.1 eV lower for 3 of them, by up to 0.3 eV (16%). It moved their changes of work function, which depend strongly on the packing, by about 0.14 eV (12%) on average, and by up to 1.6 eV."], "members": [{"member": "R = butyl", "note": "The molecules have pulled 1 Al a cell out of the face, so they may go on to etch it.", "rev-vdW-DF2": -3.83, "r²SCAN+rVV10": -3.84, "optB88-vdW": -4.29, "BEEF-vdW": -3.61}, {"member": "R = phenyl", "note": "The molecules have pulled 1 Al a cell out of the face, so they may go on to etch it.", "rev-vdW-DF2": -3.97, "r²SCAN+rVV10": -4.01, "optB88-vdW": -4.45, "BEEF-vdW": -3.66}, {"member": "R = octyl", "note": "The molecules have pulled 1 Al a cell out of the face, so they may go on to etch it.", "rev-vdW-DF2": -4.17, "r²SCAN+rVV10": -4.24, "optB88-vdW": -4.77, "BEEF-vdW": -3.88}, {"member": "R = dodecyl", "note": "The molecules have pulled 1 Al a cell out of the face, so they may go on to etch it.", "rev-vdW-DF2": -4.52, "r²SCAN+rVV10": -4.53, "optB88-vdW": -5.26, "BEEF-vdW": -4.15}, {"member": "R = octadecyl", "note": "The molecules have pulled 1 Al a cell out of the face, so they may go on to etch it.", "rev-vdW-DF2": -5.02, "r²SCAN+rVV10": -5.04, "optB88-vdW": -5.97, "BEEF-vdW": -4.55}], "agreement": {"margin": 0.1, "all methods": {"on_each_member's_sign": {"agree": 5, "disagree": 0}, "on_each_pair's_order": {"agree": 9, "disagree": 0, "too_close_to_tell": 1}}, "r²SCAN+rVV10 against rev-vdW-DF2": {"on_each_member's_sign": {"agree": 5, "disagree": 0}, "on_each_pair's_order": {"agree": 10, "disagree": 0}, "mean_difference": -0.03, "mean_absolute_difference_as_percent_of_the_mean_size": 0.7, "mean_absolute_difference_in_changes_between_members_as_percent_of_their_mean_size": 5.1}, "optB88-vdW against rev-vdW-DF2": {"on_each_member's_sign": {"agree": 5, "disagree": 0}, "on_each_pair's_order": {"agree": 10, "disagree": 0}, "mean_difference": -0.646, "mean_absolute_difference_as_percent_of_the_mean_size": 15.0, "mean_absolute_difference_in_changes_between_members_as_percent_of_their_mean_size": 42.3}, "BEEF-vdW against rev-vdW-DF2": {"on_each_member's_sign": {"agree": 5, "disagree": 0}, "on_each_pair's_order": {"agree": 9, "disagree": 0, "too_close_to_tell": 1}, "mean_difference": 0.332, "mean_absolute_difference_as_percent_of_the_mean_size": 7.7, "mean_absolute_difference_in_changes_between_members_as_percent_of_their_mean_size": 19.8}}}, {"quantity": "the change of work function, in eV", "methods_and_checks": ["Plane-wave PAW DFT in VASP 6.6.1, at 0 K with no vibrations. rev-vdW-DF2 relaxed the structures, and r²SCAN+rVV10, optB88-vdW and BEEF-vdW are single points on those. This slab is thin: in single points with six more planes, three layers bound 0.05 to 0.14 eV (3 to 4%) more weakly, and their changes of work function were up to 0.1 eV (8%) more negative. These calculations missed our marks against measured monolayers, as their changes of work function are off by 69 to 87%, mostly too negative, and their energies are unchecked. A second, harder search of 55 random layers found a packing over 0.1 eV lower for 3 of them, by up to 0.3 eV (16%). It moved their changes of work function, which depend strongly on the packing, by about 0.14 eV (12%) on average, and by up to 1.6 eV."], "members": [{"member": "R = butyl", "note": "The molecules have pulled 1 Al a cell out of the face, so they may go on to etch it.", "rev-vdW-DF2": -1.26, "r²SCAN+rVV10": -1.35, "optB88-vdW": -1.21, "BEEF-vdW": -1.17}, {"member": "R = phenyl", "note": "The molecules have pulled 1 Al a cell out of the face, so they may go on to etch it.", "rev-vdW-DF2": -1.46, "r²SCAN+rVV10": -1.56, "optB88-vdW": -1.42, "BEEF-vdW": -1.37}, {"member": "R = octyl", "note": "The molecules have pulled 1 Al a cell out of the face, so they may go on to etch it.", "rev-vdW-DF2": -1.38, "r²SCAN+rVV10": -1.47, "optB88-vdW": -1.32, "BEEF-vdW": -1.28}, {"member": "R = dodecyl", "note": "The molecules have pulled 1 Al a cell out of the face, so they may go on to etch it.", "rev-vdW-DF2": -1.23, "r²SCAN+rVV10": -1.34, "optB88-vdW": -1.19, "BEEF-vdW": -1.14}, {"member": "R = octadecyl", "note": "The molecules have pulled 1 Al a cell out of the face, so they may go on to etch it.", "rev-vdW-DF2": -1.26, "r²SCAN+rVV10": -1.33, "optB88-vdW": -1.2, "BEEF-vdW": -1.16}], "agreement": {"margin": 0.3, "all methods": {"on_each_member's_sign": {"agree": 5, "disagree": 0}, "on_each_pair's_order": {"agree": 0, "disagree": 0, "too_close_to_tell": 10}}, "r²SCAN+rVV10 against rev-vdW-DF2": {"on_each_member's_sign": {"agree": 5, "disagree": 0}, "on_each_pair's_order": {"agree": 0, "disagree": 0, "too_close_to_tell": 10}, "mean_difference": -0.092, "mean_absolute_difference_as_percent_of_the_mean_size": 7.0, "mean_absolute_difference_in_changes_between_members_as_percent_of_their_mean_size": null}, "optB88-vdW against rev-vdW-DF2": {"on_each_member's_sign": {"agree": 5, "disagree": 0}, "on_each_pair's_order": {"agree": 0, "disagree": 0, "too_close_to_tell": 10}, "mean_difference": 0.05, "mean_absolute_difference_as_percent_of_the_mean_size": 3.8, "mean_absolute_difference_in_changes_between_members_as_percent_of_their_mean_size": null}, "BEEF-vdW against rev-vdW-DF2": {"on_each_member's_sign": {"agree": 5, "disagree": 0}, "on_each_pair's_order": {"agree": 0, "disagree": 0, "too_close_to_tell": 10}, "mean_difference": 0.094, "mean_absolute_difference_as_percent_of_the_mean_size": 7.1, "mean_absolute_difference_in_changes_between_members_as_percent_of_their_mean_size": null}}}]}